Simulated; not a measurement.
{"material": "Pnma YF₃(010) on F-43m ZnS(110)", "family": "junctions of semiconductors and insulators", "design": {"substrate": "ZnS", "film": "YF3", "fit": 1}, "method": "One abrupt interface between two stoichiometric slabs in vacuum, at 0 K, with the film strained to the substrate. Indices are on the axes of each space group's standard setting. Each crystal was relaxed beforehand in r²SCAN+rVV10 in VASP. The learned potential PET-MAD ranked its faces and endings, and with D3 chose the arrangement, and but for magnetic metals and some other magnets set the film's thinning and inner displacements and each slab's far face, which DFT holds as they are. r²SCAN+rVV10 in our DFT code (PAW, 480 eV, dipole correction) relaxed up to 6 Å on each side of the interface, and the same atoms of each slab alone, for up to three pairs of endings. The values are those of the pair with the highest work of separation less the cost of its two cuts, which is the potential's less what the bare slabs gain in DFT. Band edges are those of the unstrained bulk crystals in HSE06, plus any spin–orbit shift from r²SCAN in VASP, lined up by the atoms' potentials in each slab's middle, and followed to the interface along any field there.", "check_against_measurements": {"summary": "The valence offsets were compared with published measurements on 103 pairs, whatever face was measured, and the conduction offsets on 40, many of them derived from measured gaps. They were 0.91 and 0.93 eV off (root mean square). Half of the valence offsets were within 0.38 eV, but 19 missed by over 1 eV, and the worst by 3.9 eV. Sorted afterwards, those with a face that is said to be made neutral by a partly filled plane, or with a warning of a field, did no better than predicting no change, and those with a gap of over 6 eV were about 1.2 eV off. The work and the dipole are unchecked. About a fifth of the library was added after this comparison: most of its magnets, ordered alloys and semimetals, every crystal of over 24 atoms, and those with Pr, Nd or a noble gas.", "properties": {"valence offset": {"bar": "missed, with a mean error in a change of 0.92 eV, against a bar of 0.35 and 1.76 for predicting no change", "least_change_taken_as_resolved": "0.95 eV"}, "conduction offset": {"bar": "missed, with a mean error in a change of 0.70 eV, against a bar of 0.35 and 1.42 for predicting no change", "least_change_taken_as_resolved": "0.95 eV"}}}, "known_limit": "Our DFT code often warns that a k-mesh, which is shifted off Γ, lacks the crystal's symmetry. For 107 bulk crystals with that warning, the HSE06 gaps were within 0.1 eV of VASP's. Its effect on the slabs is untested.", "warnings": ["Nothing tests how far the two crystals would react in time, or whether this interface could be grown. Other faces, endings or oxygen contents can give very different values."], "substrate": {"formula": "ZnS", "space_group": "F-43m", "lattice_lengths_A": [5.37, 5.37, 5.37], "face": "(110)", "cells_in_the_ending": 1, "outer_planes_before_relaxing": "ZnS, ZnS at 1.9 Å", "on_the_relaxed_bare_face": "each element's outermost atom lies at a depth of 0.0 Å for S and 0.6 Å for Zn", "hse06_gap_eV": 3.4, "r2scan_rvv10_gap_without_spin_orbit_coupling_eV": 2.7, "spin_orbit_coupling_included": true, "bare_ionisation_energy_eV": 6.79, "bare_electron_affinity_eV": 3.39}, "film": {"formula": "YF3", "space_group": "Pnma", "lattice_lengths_A": [6.37, 6.835, 4.34], "face": "(010)", "cells_in_the_ending": 1, "outer_planes_before_relaxing": "F₂, Y₂F₂ at 1.3 Å, F₂ at 2.6 Å", "on_the_relaxed_bare_face": "each element's outermost atom lies at a depth of 0.0 Å for F and 1.3 Å for Y", "note": "The lattice lengths are the unstrained crystal's, and the bare levels the strained film's.", "hse06_gap_eV": 10.31, "r2scan_rvv10_gap_without_spin_orbit_coupling_eV": 8.72, "spin_orbit_coupling_included": true, "bare_ionisation_energy_eV": 10.88, "bare_electron_affinity_eV": 0.56}, "fit": "3 cells of YF₃(010) on 4 of ZnS(110), with [101] along [1-10], in 81.6 Å² and 224 atoms; the film is strained by +1.1% and −2.6% in the plane and +1.0% along its normal", "values": {"valence_offset_eV": -4.23, "conduction_offset_eV": 2.68, "work_of_separation_J_per_m2": 0.25, "shortest_distance_across_A": 2.12, "interface_dipole_eV": -0.15, "alignment": "straddling (type I), with the lower conduction edge in ZnS and the higher valence edge in ZnS"}, "standard_errors": {}, "definitions": {"valence_offset_eV": "The film's valence edge less the substrate's.", "conduction_offset_eV": "The film's conduction edge less the substrate's.", "work_of_separation_J_per_m2": "The energy to part the interface into two relaxed slabs, with the film still strained.", "shortest_distance_across_A": "The shortest distance between an atom of the substrate and one of the film.", "interface_dipole_eV": "How far joining raises the film's levels against the substrate's, from where a common vacuum level puts them."}, "search": ["the learned potential PET-MAD, with D3's dispersion, relaxed 32 placings, and has a work of separation of 0.27 J/m² for this one", "ZnS ends, before relaxing and in one cell of its face, in ZnS, ZnS at 1.9 Å", "YF₃ ends, before relaxing and in one cell of its face, in F₂, Y₂F₂ at 1.3 Å, F₂ at 2.6 Å"], "other_endings": [], "bonding": "shortest distance across 2.12 Å (F–Zn, the film's atom first); contacts within 1.17 times their covalent radii and 0.7 Å of both atoms' shortest: Y–S 4.9 per nm² at 3.08–3.26 Å", "structure": {"cell_A": [[7.595, 0.0, 0.0], [0.0, 10.741, 0.0], [0.0, 0.0, 53.76]], "symbols": "Zn S Zn S Zn S Zn S Zn S Zn S Zn S Zn S Zn S Zn S Zn S Zn S Zn S Zn S Zn S Zn S Zn S Zn S Zn S Zn S Zn S Zn S Zn S Zn S Zn S Zn S Zn S Zn S Zn S Zn S Zn S Zn S Zn S Zn S Zn S Zn S Zn S Zn S Zn S Zn S F F Y Y F F F F F F Y Y F F F F F F Y Y F F F F F F Y Y F F F F F F Y Y F F F F F F Y Y F F F F F F Y Y F F F F F F Y Y F F F F F F Y Y F F F F F F Y Y F F F F F F Y Y F F F F F F Y Y F F F F F F Y Y F F F F F F Y Y F F F F F F Y Y F F F F F F Y Y F F F F F F Y Y F F F F F F Y Y F F F F", "substrate_atoms": 80, "positions_from_the_learned_potential_A": [[1.9, 3.07, 7.96], [3.8, 4.12, 7.4], [0.0, 10.74, 9.34], [1.9, 1.34, 9.44], [1.9, 2.7, 11.34], [0.0, 4.05, 11.29], [3.8, 5.37, 13.21], [1.9, 1.34, 13.21], [1.9, 2.69, 15.11], [3.8, 4.03, 15.11], [0.0, 0.0, 17.01], [1.9, 1.34, 17.01], [1.9, 2.69, 18.91], [0.0, 4.03, 18.91], [0.03, 10.67, 20.85], [1.92, 1.29, 20.77], [1.86, 2.76, 22.56], [7.54, 4.01, 22.57], [7.46, 0.43, 24.34], [1.75, 1.68, 24.54], [1.9, 8.44, 7.96], [3.8, 9.49, 7.4], [0.0, 5.37, 9.34], [1.9, 6.71, 9.44], [1.9, 8.07, 11.34], [0.0, 9.42, 11.29], [3.8, 10.74, 13.21], [1.9, 6.71, 13.21], [1.9, 8.06, 15.11], [3.8, 9.4, 15.11], [0.0, 5.37, 17.01], [1.9, 6.71, 17.01], [1.9, 8.06, 18.91], [0.0, 9.4, 18.91], [7.57, 5.45, 20.76], [1.88, 6.78, 20.85], [1.95, 8.01, 22.89], [0.05, 9.42, 22.85], [0.12, 5.43, 24.33], [2.11, 6.44, 24.59], [5.69, 3.07, 7.96], [7.59, 4.12, 7.4], [3.8, 10.74, 9.34], [5.7, 1.34, 9.44], [5.7, 2.7, 11.34], [3.8, 4.05, 11.29], [0.0, 5.37, 13.21], [5.7, 1.34, 13.21], [5.7, 2.69, 15.11], [0.0, 4.03, 15.11], [3.8, 0.0, 17.01], [5.7, 1.34, 17.01], [5.7, 2.69, 18.91], [3.8, 4.03, 18.91], [3.82, 10.69, 20.83], [5.73, 1.27, 20.78], [5.69, 2.64, 22.65], [3.83, 3.97, 22.5], [3.62, 0.49, 24.2], [5.53, 1.57, 24.67], [5.69, 8.44, 7.96], [7.59, 9.49, 7.4], [3.8, 5.37, 9.34], [5.7, 6.71, 9.44], [5.7, 8.07, 11.34], [3.8, 9.42, 11.29], [0.0, 10.74, 13.21], [5.7, 6.71, 13.21], [5.7, 8.06, 15.11], [0.0, 9.4, 15.11], [3.8, 5.37, 17.01], [5.7, 6.71, 17.01], [5.7, 8.06, 18.91], [3.8, 9.4, 18.91], [3.8, 5.46, 20.74], [5.68, 6.81, 20.87], [5.74, 8.08, 22.9], [3.8, 9.42, 22.81], [4.07, 5.43, 24.19], [5.86, 6.65, 24.71], [0.22, 8.98, 46.36], [5.85, 6.4, 46.36], [2.04, 8.71, 45.09], [6.2, 8.19, 45.08], [5.78, 10.4, 45.14], [3.98, 7.58, 45.14], [5.91, 6.4, 43.75], [0.25, 9.04, 43.76], [7.42, 0.71, 42.92], [5.51, 8.77, 42.92], [3.67, 9.17, 41.61], [7.18, 9.59, 41.61], [0.01, 7.37, 41.6], [1.72, 10.31, 41.6], [5.5, 8.75, 40.31], [7.39, 0.71, 40.32], [0.22, 9.07, 39.45], [5.93, 6.37, 39.44], [2.05, 8.64, 38.15], [6.15, 8.23, 38.15], [5.72, 10.45, 38.15], [4.01, 7.51, 38.15], [5.93, 6.36, 36.86], [0.23, 9.07, 36.86], [7.39, 0.71, 36.0], [5.5, 8.75, 36.0], [3.68, 9.18, 34.7], [7.18, 9.59, 34.7], [0.01, 7.37, 34.7], [1.72, 10.31, 34.7], [5.5, 8.75, 33.41], [7.39, 0.71, 33.41], [0.22, 9.07, 32.55], [5.93, 6.37, 32.54], [2.05, 8.64, 31.27], [6.11, 8.22, 31.29], [5.74, 10.45, 31.24], [3.99, 7.47, 31.26], [5.89, 6.35, 29.91], [0.17, 8.99, 29.99], [7.41, 0.72, 29.14], [5.42, 8.66, 29.12], [3.65, 9.36, 27.86], [7.09, 9.55, 27.92], [7.55, 7.37, 27.62], [1.65, 10.3, 28.13], [5.41, 9.04, 26.53], [0.03, 0.32, 26.44], [2.76, 5.4, 46.36], [0.78, 2.82, 46.36], [4.57, 5.13, 45.09], [1.14, 4.61, 45.08], [0.71, 6.82, 45.14], [6.51, 4.0, 45.14], [0.84, 2.82, 43.75], [2.78, 5.46, 43.76], [2.35, 7.87, 42.92], [0.44, 5.19, 42.92], [6.21, 5.59, 41.61], [2.11, 6.01, 41.61], [2.54, 3.79, 41.6], [4.25, 6.73, 41.6], [0.44, 5.17, 40.31], [2.33, 7.87, 40.32], [2.76, 5.49, 39.45], [0.87, 2.78, 39.44], [4.58, 5.06, 38.15], [1.08, 4.65, 38.15], [0.66, 6.87, 38.15], [6.54, 3.93, 38.15], [0.87, 2.78, 36.86], [2.76, 5.49, 36.86], [2.33, 7.87, 36.0], [0.44, 5.17, 36.0], [6.21, 5.6, 34.7], [2.11, 6.01, 34.7], [2.54, 3.79, 34.7], [4.25, 6.73, 34.7], [0.44, 5.17, 33.41], [2.33, 7.87, 33.41], [2.76, 5.49, 32.55], [0.87, 2.78, 32.54], [4.58, 5.05, 31.23], [1.09, 4.66, 31.21], [0.66, 6.85, 31.24], [6.55, 3.95, 31.24], [0.86, 2.82, 29.9], [2.75, 5.41, 29.84], [2.36, 7.84, 29.13], [0.4, 5.22, 28.98], [6.11, 5.61, 27.7], [2.0, 6.13, 27.66], [2.51, 3.69, 27.48], [4.16, 6.65, 27.59], [0.3, 5.04, 26.43], [2.26, 8.27, 26.68], [5.29, 1.82, 46.36], [3.31, 9.98, 46.36], [7.1, 1.55, 45.09], [3.67, 1.03, 45.08], [3.24, 3.24, 45.14], [1.44, 0.42, 45.14], [3.37, 9.98, 43.75], [5.31, 1.88, 43.76], [4.88, 4.29, 42.92], [2.97, 1.61, 42.92], [1.14, 2.01, 41.61], [4.65, 2.43, 41.61], [5.07, 0.21, 41.6], [6.78, 3.15, 41.6], [2.97, 1.59, 40.31], [4.86, 4.29, 40.32], [5.29, 1.91, 39.45], [3.4, 9.95, 39.44], [7.12, 1.48, 38.15], [3.61, 1.07, 38.15], [3.19, 3.29, 38.15], [1.48, 0.35, 38.15], [3.4, 9.94, 36.86], [5.29, 1.91, 36.86], [4.86, 4.29, 36.0], [2.97, 1.59, 36.0], [1.14, 2.02, 34.7], [4.65, 2.43, 34.7], [5.07, 0.21, 34.7], [6.78, 3.15, 34.7], [2.97, 1.59, 33.41], [4.86, 4.29, 33.41], [5.29, 1.91, 32.55], [3.4, 9.95, 32.54], [7.12, 1.5, 31.25], [3.62, 1.09, 31.28], [3.18, 3.31, 31.27], [1.48, 0.35, 31.24], [3.44, 9.97, 30.02], [5.3, 1.96, 29.98], [4.92, 4.24, 29.01], [3.01, 1.7, 29.14], [1.23, 1.84, 27.78], [4.7, 2.39, 27.74], [5.28, 0.26, 28.01], [6.87, 2.87, 27.59], [3.23, 0.93, 26.81], [4.92, 4.22, 26.41]], "relaxed_positions_A": [[1.9, 3.07, 7.96], [3.8, 4.12, 7.4], [0.0, 10.74, 9.34], [1.9, 1.34, 9.44], [1.9, 2.7, 11.34], [0.0, 4.05, 11.29], [3.8, 5.37, 13.21], [1.9, 1.34, 13.21], [1.9, 2.69, 15.11], [3.8, 4.03, 15.11], [0.0, 0.0, 17.01], [1.9, 1.34, 17.01], [1.9, 2.69, 18.91], [0.0, 4.03, 18.91], [0.03, 10.67, 20.85], [1.92, 1.29, 20.77], [1.87, 2.77, 22.56], [7.55, 4.01, 22.57], [7.47, 0.43, 24.34], [1.75, 1.69, 24.56], [1.9, 8.44, 7.96], [3.8, 9.49, 7.4], [0.0, 5.37, 9.34], [1.9, 6.71, 9.44], [1.9, 8.07, 11.34], [0.0, 9.42, 11.29], [3.8, 10.74, 13.21], [1.9, 6.71, 13.21], [1.9, 8.06, 15.11], [3.8, 9.4, 15.11], [0.0, 5.37, 17.01], [1.9, 6.71, 17.01], [1.9, 8.06, 18.91], [0.0, 9.4, 18.91], [7.57, 5.45, 20.76], [1.89, 6.78, 20.85], [1.96, 8.01, 22.89], [0.05, 9.41, 22.85], [0.15, 5.43, 24.33], [2.14, 6.45, 24.6], [5.69, 3.07, 7.96], [7.59, 4.12, 7.4], [3.8, 10.74, 9.34], [5.7, 1.34, 9.44], [5.7, 2.7, 11.34], [3.8, 4.05, 11.29], [0.0, 5.37, 13.21], [5.7, 1.34, 13.21], [5.7, 2.69, 15.11], [0.0, 4.03, 15.11], [3.8, 0.0, 17.01], [5.7, 1.34, 17.01], [5.7, 2.69, 18.91], [3.8, 4.03, 18.91], [3.82, 10.69, 20.83], [5.73, 1.27, 20.79], [5.69, 2.64, 22.66], [3.84, 3.98, 22.53], [3.62, 0.49, 24.23], [5.54, 1.57, 24.69], [5.69, 8.44, 7.96], [7.59, 9.49, 7.4], [3.8, 5.37, 9.34], [5.7, 6.71, 9.44], [5.7, 8.07, 11.34], [3.8, 9.42, 11.29], [0.0, 10.74, 13.21], [5.7, 6.71, 13.21], [5.7, 8.06, 15.11], [0.0, 9.4, 15.11], [3.8, 5.37, 17.01], [5.7, 6.71, 17.01], [5.7, 8.06, 18.91], [3.8, 9.4, 18.91], [3.8, 5.46, 20.75], [5.69, 6.81, 20.87], [5.74, 8.08, 22.89], [3.81, 9.42, 22.82], [4.11, 5.38, 24.29], [5.88, 6.67, 24.72], [0.21, 8.98, 46.34], [5.84, 6.4, 46.34], [2.03, 8.71, 45.06], [6.19, 8.19, 45.06], [5.77, 10.4, 45.11], [3.97, 7.58, 45.11], [5.9, 6.4, 43.73], [0.24, 9.04, 43.73], [7.41, 0.71, 42.89], [5.5, 8.77, 42.89], [3.66, 9.17, 41.59], [7.17, 9.59, 41.59], [-0.0, 7.37, 41.58], [1.71, 10.31, 41.58], [5.49, 8.75, 40.29], [7.38, 0.71, 40.29], [0.22, 9.07, 39.42], [5.92, 6.37, 39.42], [2.04, 8.64, 38.13], [6.14, 8.23, 38.13], [5.71, 10.45, 38.13], [4.0, 7.51, 38.13], [5.92, 6.36, 36.84], [0.22, 9.07, 36.84], [7.39, 0.71, 35.97], [5.49, 8.75, 35.97], [3.67, 9.18, 34.68], [7.17, 9.59, 34.68], [-0.0, 7.37, 34.68], [1.71, 10.31, 34.68], [5.49, 8.75, 33.38], [7.38, 0.71, 33.39], [0.22, 9.07, 32.52], [5.92, 6.37, 32.52], [2.04, 8.65, 31.24], [6.1, 8.21, 31.26], [5.74, 10.45, 31.22], [3.98, 7.47, 31.25], [5.89, 6.35, 29.89], [0.17, 8.99, 29.97], [7.4, 0.72, 29.14], [5.4, 8.67, 29.11], [3.63, 9.38, 27.85], [7.07, 9.55, 27.91], [7.52, 7.36, 27.63], [1.62, 10.29, 28.14], [5.39, 9.05, 26.53], [0.02, 0.33, 26.45], [2.75, 5.4, 46.34], [0.77, 2.82, 46.34], [4.56, 5.13, 45.06], [1.13, 4.61, 45.06], [0.7, 6.82, 45.11], [6.5, 4.0, 45.11], [0.83, 2.82, 43.73], [2.77, 5.46, 43.73], [2.34, 7.87, 42.89], [0.43, 5.19, 42.89], [6.2, 5.59, 41.59], [2.1, 6.01, 41.59], [2.53, 3.79, 41.58], [4.24, 6.73, 41.58], [0.43, 5.17, 40.29], [2.32, 7.87, 40.29], [2.75, 5.49, 39.42], [0.86, 2.78, 39.42], [4.57, 5.06, 38.13], [1.07, 4.65, 38.13], [0.65, 6.87, 38.13], [6.53, 3.93, 38.13], [0.86, 2.78, 36.84], [2.75, 5.49, 36.84], [2.32, 7.87, 35.97], [0.43, 5.17, 35.97], [6.2, 5.6, 34.68], [2.11, 6.01, 34.68], [2.53, 3.79, 34.68], [4.24, 6.73, 34.68], [0.43, 5.17, 33.38], [2.32, 7.87, 33.39], [2.75, 5.49, 32.52], [0.86, 2.78, 32.52], [4.57, 5.06, 31.2], [1.08, 4.66, 31.19], [0.66, 6.85, 31.23], [6.54, 3.96, 31.22], [0.85, 2.82, 29.88], [2.75, 5.41, 29.82], [2.37, 7.84, 29.13], [0.4, 5.22, 28.98], [6.12, 5.58, 27.7], [2.01, 6.15, 27.66], [2.52, 3.65, 27.48], [4.16, 6.62, 27.59], [0.32, 5.04, 26.45], [2.23, 8.25, 26.7], [5.28, 1.82, 46.34], [3.3, 9.98, 46.34], [7.09, 1.55, 45.06], [3.66, 1.03, 45.06], [3.24, 3.24, 45.11], [1.43, 0.42, 45.11], [3.36, 9.98, 43.73], [5.3, 1.88, 43.73], [4.87, 4.29, 42.89], [2.97, 1.61, 42.89], [1.13, 2.01, 41.59], [4.64, 2.43, 41.59], [5.06, 0.21, 41.58], [6.78, 3.15, 41.58], [2.96, 1.59, 40.29], [4.85, 4.29, 40.29], [5.28, 1.91, 39.42], [3.39, 9.95, 39.42], [7.11, 1.48, 38.13], [3.6, 1.07, 38.13], [3.18, 3.29, 38.13], [1.47, 0.35, 38.13], [3.39, 9.94, 36.84], [5.28, 1.91, 36.84], [4.85, 4.29, 35.97], [2.96, 1.59, 35.97], [1.13, 2.02, 34.68], [4.64, 2.43, 34.68], [5.06, 0.21, 34.68], [6.77, 3.15, 34.68], [2.96, 1.59, 33.38], [4.85, 4.29, 33.39], [5.28, 1.91, 32.52], [3.39, 9.95, 32.52], [7.11, 1.51, 31.23], [3.62, 1.09, 31.25], [3.17, 3.31, 31.25], [1.47, 0.35, 31.23], [3.43, 9.97, 30.0], [5.29, 1.96, 29.97], [4.91, 4.24, 28.99], [2.99, 1.69, 29.13], [1.21, 1.84, 27.77], [4.67, 2.39, 27.72], [5.27, 0.27, 28.02], [6.84, 2.89, 27.6], [3.23, 0.87, 26.81], [4.89, 4.23, 26.38]], "largest_force_eV_per_A": 0.074}, "run_times": ["structure search with the learned potential PET-MAD and D3 (224 atoms): 594 s on 16 vCPUs (AMD EPYC).", "r²SCAN+rVV10 potentials and edges of a bulk crystal in our DFT code, 2 runs (2 to 16 atoms): 4 to 5 s each on 16 vCPUs (AMD EPYC).", "HSE06 band edges of a bulk crystal in our DFT code, 2 runs (2 to 16 atoms): 9 s each on 16 vCPUs (Intel Xeon).", "r²SCAN+rVV10 relaxation of a slab in our DFT code, 3 runs (80 to 224 atoms): 35 to 433 s each on 16 vCPUs (AMD EPYC).", "r²SCAN+rVV10 single point of a slab in our DFT code, 3 runs (80 to 224 atoms): 48 to 512 s each on 16 vCPUs (AMD EPYC)."]}